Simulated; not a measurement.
{"series": "Adsorption of the compounds MCp2 on amorphous HfO₂ with 6.7 F per nm²", "what_changes": "the central atom M", "about": "These values are gathered from the members' own records, and the series may have further members that aren't given here. A pair of members is compared in the methods that have both. The methods disagree on it if two put it in opposite orders, each by more than any stated margin, and it's otherwise too close to tell if one is within that margin. Signs are counted likewise. A percentage is null where the mean size is within the margin. Agreement between methods doesn't show that they're right.", "quantities": [{"quantity": "adsorption energy, in eV", "methods_and_checks": ["Plane-wave PAW DFT, with one adsorbate in a periodic slab's cell. A learned potential proposed the poses, r²SCAN+rVV10 relaxed the best, and the other functionals took its lowest structure, which they relaxed again on metals and left as it was elsewhere, so another form may be lower in them. Each value is for the lowest structure found in which the adsorbate stays whole, counted from the clean slab and the free adsorbate, and is negative for binding. A member that reacted in every start, or in effect in its lowest structure, is missing. Reactions weren't searched for and no barrier was calculated, so a member with no remark on a lower product may be only metastable too. Members can also differ in their cell, as each one's coverage shows, and unlike surfaces in their slab's thickness and in how fully they're ended."], "members": [{"member": "MgCp2", "note": "0.8 per nm²; C bonded to the surface's Hf at 2.44 Å, with 3 Mg–C bonds much stretched, with 1 Hf–F bond of the slab opened, reaching below the outermost atoms; counted from a metastable form of the clean slab; its class is unchecked against measurements; its own record has a doubt", "r²SCAN+rVV10": -1.48, "rev-vdW-DF2": -1.18, "RPBE-D3": -1.29, "HSE06-D3": -1.67, "ωB97M-V": -1.48}, {"member": "CoCp2", "note": "0.8 per nm²; C bonded to the surface's Hf at 2.76 Å, reaching below the outermost atoms; counted from a metastable form of the clean slab; its class is unchecked against measurements", "r²SCAN+rVV10": -1.2, "rev-vdW-DF2": -0.96, "RPBE-D3": -0.99, "HSE06-D3": -1.27, "ωB97M-V": -1.2}, {"member": "RuCp2", "note": "0.8 per nm²; Ru bonded to the surface's Hf at 3.57 Å, reaching below the outermost atoms; counted from a metastable form of the clean slab; its class is unchecked against measurements", "r²SCAN+rVV10": -1.1, "rev-vdW-DF2": -0.83, "RPBE-D3": -1.02, "HSE06-D3": -1.27, "ωB97M-V": -1.19}], "agreement": {"margin": 0.05, "all methods": {"on_each_member's_sign": {"agree": 3, "disagree": 0}, "on_each_pair's_order": {"agree": 2, "disagree": 0, "too_close_to_tell": 1}}, "rev-vdW-DF2 against r²SCAN+rVV10": {"on_each_member's_sign": {"agree": 3, "disagree": 0}, "on_each_pair's_order": {"agree": 3, "disagree": 0}, "mean_difference": 0.27, "mean_absolute_difference_as_percent_of_the_mean_size": 21.4, "mean_absolute_difference_in_changes_between_members_as_percent_of_their_mean_size": 15.8}, "RPBE-D3 against r²SCAN+rVV10": {"on_each_member's_sign": {"agree": 3, "disagree": 0}, "on_each_pair's_order": {"agree": 2, "disagree": 0, "too_close_to_tell": 1}, "mean_difference": 0.16, "mean_absolute_difference_as_percent_of_the_mean_size": 12.7, "mean_absolute_difference_in_changes_between_members_as_percent_of_their_mean_size": 34.2}, "HSE06-D3 against r²SCAN+rVV10": {"on_each_member's_sign": {"agree": 3, "disagree": 0}, "on_each_pair's_order": {"agree": 2, "disagree": 0, "too_close_to_tell": 1}, "mean_difference": -0.143, "mean_absolute_difference_as_percent_of_the_mean_size": 11.4, "mean_absolute_difference_in_changes_between_members_as_percent_of_their_mean_size": 31.6}, "ωB97M-V against r²SCAN+rVV10": {"on_each_member's_sign": {"agree": 3, "disagree": 0}, "on_each_pair's_order": {"agree": 2, "disagree": 0, "too_close_to_tell": 1}, "mean_difference": -0.03, "mean_absolute_difference_as_percent_of_the_mean_size": 2.4, "mean_absolute_difference_in_changes_between_members_as_percent_of_their_mean_size": 23.7}}}]}